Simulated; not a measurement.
{"series": "Adsorption of HfCp(NMe2)3 on the bare nonpolar faces of hexagonal semiconductors", "what_changes": "the compound", "about": "These values are gathered from the members' own records, and the series may have further members that aren't given here. A pair of members is compared in the methods that have both. The methods disagree on it if two put it in opposite orders, each by more than any stated margin, and it's otherwise too close to tell if one is within that margin. Signs are counted likewise. A percentage is null where the mean size is within the margin. Agreement between methods doesn't show that they're right.", "quantities": [{"quantity": "adsorption energy, in eV", "methods_and_checks": ["Plane-wave PAW DFT, with one adsorbate in a periodic slab's cell. A learned potential proposed the poses, r²SCAN+rVV10 relaxed the best, and the other functionals took its lowest structure, which they relaxed again on metals and left as it was elsewhere, so another form may be lower in them. Each value is for the lowest structure found in which the adsorbate stays whole, counted from the clean slab and the free adsorbate, and is negative for binding. A member that reacted in every start, or in effect in its lowest structure, is missing. Reactions weren't searched for and no barrier was calculated, so a member with no remark on a lower product may be only metastable too. Members can also differ in their cell, as each one's coverage shows, and unlike surfaces in their slab's thickness and in how fully they're ended."], "members": [{"member": "bare GaN(10-10)", "note": "0.6 per nm²; Hf bonded to the surface's N at 2.21 Å, with 2 Hf–N bonds much stretched; the search also met a lower product of a reaction, at -3.88 eV in r²SCAN+rVV10; its class is unchecked against measurements; its own record has a doubt", "r²SCAN+rVV10": -3.65, "rev-vdW-DF2": -3.08, "RPBE-D3": -3.11, "HSE06-D3": -3.95, "ωB97M-V": -4.0}, {"member": "bare wurtzite ZnO(10-10)", "note": "0.5 per nm²; Hf bonded to the surface's O at 2.12 Å, with 1 Hf–N bond much stretched; its class is unchecked against measurements; its own record has a doubt", "r²SCAN+rVV10": -3.02, "rev-vdW-DF2": -2.46, "RPBE-D3": -2.87, "HSE06-D3": -3.04, "ωB97M-V": -3.18}], "agreement": {"margin": 0.05, "all methods": {"on_each_member's_sign": {"agree": 2, "disagree": 0}, "on_each_pair's_order": {"agree": 1, "disagree": 0}}, "rev-vdW-DF2 against r²SCAN+rVV10": {"on_each_member's_sign": {"agree": 2, "disagree": 0}, "on_each_pair's_order": {"agree": 1, "disagree": 0}, "mean_difference": 0.565, "mean_absolute_difference_as_percent_of_the_mean_size": 16.9, "mean_absolute_difference_in_changes_between_members_as_percent_of_their_mean_size": 1.6}, "RPBE-D3 against r²SCAN+rVV10": {"on_each_member's_sign": {"agree": 2, "disagree": 0}, "on_each_pair's_order": {"agree": 1, "disagree": 0}, "mean_difference": 0.345, "mean_absolute_difference_as_percent_of_the_mean_size": 10.3, "mean_absolute_difference_in_changes_between_members_as_percent_of_their_mean_size": 61.9}, "HSE06-D3 against r²SCAN+rVV10": {"on_each_member's_sign": {"agree": 2, "disagree": 0}, "on_each_pair's_order": {"agree": 1, "disagree": 0}, "mean_difference": -0.16, "mean_absolute_difference_as_percent_of_the_mean_size": 4.8, "mean_absolute_difference_in_changes_between_members_as_percent_of_their_mean_size": 44.4}, "ωB97M-V against r²SCAN+rVV10": {"on_each_member's_sign": {"agree": 2, "disagree": 0}, "on_each_pair's_order": {"agree": 1, "disagree": 0}, "mean_difference": -0.255, "mean_absolute_difference_as_percent_of_the_mean_size": 7.6, "mean_absolute_difference_in_changes_between_members_as_percent_of_their_mean_size": 30.2}}}]}